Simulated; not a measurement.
{"formula": "Ag3BiCd2O6", "space_group": "C2/m", "property": "pair of antisites", "of": {"defect": "Ag and Cd on each other's sites", "charge": 0}, "method": {"name": "r²SCAN supercell, relaxed in a fixed cell", "program": "dft", "known_error": "It wasn't checked against measurement; in our tests larger cells changed it by up to 0.52 eV, and may change it by more where the two atoms aren't neighbours or leave their sites."}, "notes": ["Two nearby atoms of unlike elements, from among Ag, Bi and Cd, were exchanged in a supercell of 48 atoms that repeats every 9.5 Å, and all atoms were relaxed in the fixed cell.", "An element's sites are numbered in the order in which the structure lists them.", "The values leave out spin–orbit coupling.", "The remaining notes are on the crystal's structure and ground state.", "r²SCAN puts Cu's and Ag's filled d levels too high, so such a compound's gap is typically 0.8 to 1.5 eV too narrow, and can close."], "structure": {"cell": {"a": 5.834, "b": 10.142, "c": 6.689, "beta": 107.87}, "sites": [["Ag", "2a", 0, 0, 0], ["Ag", "4g", 0, 0.3494, 0], ["Bi", "2d", 0, 0.5, 0.5], ["Cd", "4h", 0, 0.1669, 0.5], ["O", "4i", 0.1289, 0, 0.3252], ["O", "8j", 0.0926, 0.3454, 0.325]], "relaxed_in": "r²SCAN", "starting_structure": "a guess, made by putting other elements into another crystal's structure, and relaxing or resizing it with learned potentials"}, "values": {"energy_to_exchange_two_nearby_atoms_eV": 1.58}, "ground_state": {"method": "r²SCAN", "program": "dft", "energy_above_hull_meV_per_atom": 0, "magnetic_order": "none"}, "notes_on_the_results": {"notes": ["The cheapest pair is Ag2–Cd (3.82 Å), whose exchange takes 1.58 eV.", "The mean distance to the atoms that were nearest to each site goes from 2.07 to 2.02 Å with Cd on Ag2's site (2 O) and from 2.31 to 2.36 Å with Ag on Cd's site (6 O, which end at 2.28 to 2.51 Å).", "It has a moment of 0.60 μB. The defect shifts the Fermi level of so small a cell, so the energy can lie 0.5 eV above a lone defect's.", "A learned potential (PET-OMat) gave DFT its first guesses, and found no other low minimum by pushing the atoms around this pair, leaving aside any in which it goes back. Also relaxed: Ag1–Cd (3.75 Å), 0.01 eV higher; Ag2–Cd (3.71 Å), 0.03 eV higher; Bi–Cd (3.37 Å), 0.40 eV higher; Ag2–Bi (3.68 Å), 0.78 eV higher. Part of that comparison is only on the relaxation's coarser k-points. A further pair was relaxed only with that potential, which puts Ag1–Bi (3.70 Å) higher, though it can misrank them."]}, "run_times": {"this_property": ["The learned potential PET-OMat, relaxations of a supercell with an antisite pair (48 atoms, 6 defect positions): 57 s on 16 vCPUs (AMD EPYC).", "r²SCAN relaxation in a fixed cell, 9 runs (48 atoms, 24 k-points): from 33 s (5 steps) to 2.1 min (spin-polarised, 5 steps) on 16 vCPUs (AMD EPYC), summing to 11 min.", "r²SCAN single point, 11 runs: from 17 s (12 atoms, 720 k-points) to 8.5 min (48 atoms, 180 k-points, spin-polarised) on 16 vCPUs (AMD EPYC), summing to 30 min.", "r²SCAN single point (12 atoms, 96 k-points): 13 s on 4 vCPUs (AMD EPYC).", "Together these used 11 vCPU-hours.", "Its runs, timed or not, include those on the perfect crystal."]}}